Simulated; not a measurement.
{"series": "Defects on a site of C in 3C-SiC, at the charge +2", "what_changes": "the guest", "about": "These values are gathered from the members' own records, and the series may have further members that aren't given here. A pair of members is compared in the methods that have both. The methods disagree on it if two put it in opposite orders, each by more than any stated margin, and it's otherwise too close to tell if one is within that margin. Signs are counted likewise. A percentage is null where the mean size is within the margin. Agreement between methods doesn't show that they're right.", "quantities": [{"quantity": "the relaxation volume with the Fermi level tied to the conduction band's edge, in Å³", "methods_and_checks": ["Plane-wave PAW DFT, from supercells' stresses, with each method on its own lattice. Against measurements, and as a share of their mean size, HSE06 missed the volumes of 12 dopants in Si, Ge, GaAs and diamond by 20% on average, the pressure shifts of 16 levels in Si, Ge, GaAs and InP by 19%, and the traceless dipoles of 6 defects in Si and diamond by 26%, with every clear sign right. Most of those levels' shifts are largely the band's own. No other host was checked, and so no oxide or nitride."], "members": [{"member": "Cl on a site of C", "HSE06": 9.7, "DD-r²SCAN": 10.0, "r²SCAN": 10.1}, {"member": "F on a site of C", "HSE06": 4.1, "DD-r²SCAN": 4.5, "r²SCAN": 4.5}, {"member": "O on a site of C", "HSE06": -2.4, "DD-r²SCAN": -2.3, "r²SCAN": -2.1}, {"member": "S on a site of C", "HSE06": 8.6, "DD-r²SCAN": 8.9, "r²SCAN": 8.9}, {"member": "Se on a site of C", "HSE06": 12.4, "DD-r²SCAN": 12.7, "r²SCAN": 12.8}, {"member": "a vacancy of C", "HSE06": -1.3, "DD-r²SCAN": -1.0, "r²SCAN": -1.0}], "agreement": {"margin": 0.7, "all methods": {"on_each_member's_sign": {"agree": 6, "disagree": 0}, "on_each_pair's_order": {"agree": 15, "disagree": 0}}, "DD-r²SCAN against HSE06": {"on_each_member's_sign": {"agree": 6, "disagree": 0}, "on_each_pair's_order": {"agree": 15, "disagree": 0}, "mean_difference": 0.283, "mean_absolute_difference_as_percent_of_the_mean_size": 4.4, "mean_absolute_difference_in_changes_between_members_as_percent_of_their_mean_size": 1.3}, "r²SCAN against HSE06": {"on_each_member's_sign": {"agree": 6, "disagree": 0}, "on_each_pair's_order": {"agree": 15, "disagree": 0}, "mean_difference": 0.35, "mean_absolute_difference_as_percent_of_the_mean_size": 5.5, "mean_absolute_difference_in_changes_between_members_as_percent_of_their_mean_size": 0.8}}}]}